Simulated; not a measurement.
{"formula": "Ga6Ge5", "space_group": "R-3c", "property": "Bader charges", "method": {"name": "r²SCAN, with Bader's analysis of the density", "program": "our DFT code", "known_error": "In our tests on over 100 crystals, our DFT code's and VASP's mean charges of an element differed by 0.01 e in the median, and by about 0.3 e at most, in perchlorates, where our DFT code's match a calculation with all the electrons."}, "notes": ["Sites are numbered by element in the order of the structure's list, and are given only where an element's atoms differ by 0.05 e or more.", "A Bader charge is not an oxidation state: in a salt it's usually smaller, and in an alloy it also counts how the atoms share the space.", "Our own script averages the atoms' charges, and gives any maximum of the density on a bond between two like atoms of a non-metal or metalloid to those atoms.", "Electrons between the atoms, as in an electride, count as an atom's unless the density has a maximum there."], "caution": "The crystal's structure or ground state is in some doubt; see the notes after the results.", "structure": {"cell": {"a": 11.496, "c": 11.593}, "sites": [["Ga", "36f", 0.0787, 0.2393, 0.4061], ["Ge", "12c", 0, 0, 0.1442], ["Ge", "18e", 0.3564, 0, 0.25]], "relaxed_in": "r²SCAN", "starting_structure": "a guess, made by putting other elements into another crystal's structure, and relaxing or resizing it with learned potentials"}, "values": {"mean_charges_e": {"Ga": 0.34, "Ge": -0.4}, "charges_of_unlike_sites_e": {"Ge1": -0.22, "Ge2": -0.53}, "mean_basin_volumes_Å3": {"Ga": 17.8, "Ge": 22.9}}, "ground_state": {"method": "r²SCAN", "program": "our DFT code", "energy_above_hull_meV_per_atom": 70, "magnetic_order": "none"}, "notes_on_the_results": {"notes": ["The remaining notes are on the crystal's structure and ground state.", "The ground state's bands, in r²SCAN, touch or overlap only slightly, and that functional can close a real gap."]}, "run_times": {"this_property": ["Our DFT code, r²SCAN single point with Bader charges (22 atoms, 100 k-points): 44 s on 4 vCPUs (AMD EPYC)."]}}